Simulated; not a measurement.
{"formula": "Fr3K(SeO3)2", "space_group": "P-3m1", "property": "Bader charges", "method": {"name": "r²SCAN, with Bader's analysis of the density", "program": "our DFT code", "known_error": "In our tests on over 100 crystals, our DFT code's and VASP's mean charges of an element differed by 0.01 e in the median, and by about 0.3 e at most, in perchlorates, where our DFT code's match a calculation with all the electrons."}, "notes": ["A Bader charge is not an oxidation state: in a salt it's usually smaller, and in an alloy it also counts how the atoms share the space.", "Our own script averages the atoms' charges, and gives any maximum of the density on a bond between two like atoms of a non-metal or metalloid to those atoms.", "The values leave out spin–orbit coupling.", "The remaining notes are on the crystal's structure and ground state.", "Nearly all the compounds of Fr from which the hull is built are copies of like elements' compounds, so a missing competing phase is likelier than usual.", "The gap in r²SCAN is typically 20 to 30% too narrow, by our tests."], "structure": {"cell": {"a": 6.51, "c": 7.985}, "sites": [["Fr", "1a", 0, 0, 0], ["Fr", "2d", "1/3", "2/3", 0.3396], ["K", "1b", 0, 0, 0.5], ["Se", "2d", "1/3", "2/3", 0.7981], ["O", "6i", 0.1964, 0.8036, 0.7095]], "relaxed_in": "r²SCAN", "starting_structure": "a guess, made by putting other elements into another crystal's structure, with its cell estimated from like compounds, by learned potentials and a fit to DFT's volumes"}, "values": {"mean_charges_e": {"Fr": 0.88, "K": 0.89, "Se": 1.91, "O": -1.22}, "mean_basin_volumes_Å3": {"Fr": 41.2, "K": 19.5, "Se": 21.7, "O": 17.8}}, "ground_state": {"method": "r²SCAN", "program": "our DFT code", "energy_above_hull_meV_per_atom": 0, "magnetic_order": "none"}, "run_times": {"this_property": ["Our DFT code, r²SCAN single point with Bader charges (12 atoms, 144 k-points): 36 s on 4 vCPUs (Intel Xeon)."]}}